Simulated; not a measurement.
{"formula": "Sr5Ag3", "space_group": "I4/mcm", "property": "orbital make-up of the electronic states", "method": {"name": "r²SCAN, with Löwdin's projections of the states", "program": "our DFT code", "known_error": "In our tests on 61 crystals, our DFT code and VASP agreed within 0.05 eV on a centre and 1 point on a share nine times in ten, but another choice of orbitals often changes a share by 10 to 60% of itself, and typically moves a centre by 0.1 eV, or by 0.3 for an early metal's d and 0.7 for a metal's p."}, "notes": ["Our DFT code projects the states on free atoms' orbitals, made orthogonal by Löwdin's method, and our own script averages over energy, so counts and shares are approximate.", "A shell's centre is the mean energy of the middle 80% of its filled states, over all its element's atoms, and its marks are the means around their 10% and 90% points. Its count includes its share of the bonds, so a formally empty shell has one too.", "Energies are from the Fermi level, and states are counted down to −12 eV. A shell may have gaps between its marks, so its centre is a mean and needn't be a level. Weight in a distant band can pull a mark far out, and the centre too.", "Densities of states are of both spins, and are converged to about 5%, except beside narrow peaks and in dips. Those at the Fermi level are averaged over about 0.1 eV, so beside a steep edge they take in its tail.", "The rest of the states lies in shells that aren't named, such as most elements' outer s, or in no orbital, as between the atoms. Most metals' empty p shells aren't projected on, so their neighbours' counts and shares take in part of that weight.", "The empty d shell of Sr is projected on for the shares, and not for the counts.", "The d shell of Sr is wide enough to take in part of the neighbours' states, so its weight at the Fermi level can be too high."], "values": {"filled_shells": {"Ag 4d": {"electrons_per_atom": 9.9, "centre_eV": -4.9, "lower_mark_eV": -5.4, "upper_mark_eV": -4.6}}, "states_at_the_fermi_level_per_eV_per_atom": 0.59, "mean_states_per_eV_per_atom_in_ranges_from_the_fermi_level": {"−1.5 to 0 eV": 0.49, "−0.3 to 0 eV": 0.62, "0 to 0.3 eV": 0.66, "0 to 1.5 eV": 1.0}, "shares_at_the_fermi_level_percent": {"Sr 4d": 66, "Ag 4d": 2, "the rest": 32}, "states_at_the_fermi_level_per_eV_per_atom_of_its_element": {"Sr 4d": 0.62, "Ag 4d": 0.026}}, "structure": {"cell": {"a": 8.423, "c": 16.18}, "sites": [["Sr", "4c", 0, 0, 0], ["Sr", "16l", 0.1712, 0.6712, 0.1435], ["Ag", "4a", 0, 0, 0.25], ["Ag", "8h", 0.3808, 0.8808, 0]], "relaxed_in": "r²SCAN", "starting_structure": "a guess, made by putting other elements into another crystal's structure, and relaxing or resizing it with learned potentials"}, "ground_state": {"method": "r²SCAN", "program": "our DFT code", "energy_above_hull_meV_per_atom": 4, "magnetic_order": "none"}, "notes_on_the_results": {"notes": ["Within 1.5 eV of the Fermi level the density of states, per eV and atom and averaged over about 0.1 eV, is highest (1.61) at +1.10 eV. It stays above half of that from +0.33 to +1.28 eV. Within 1.5 eV of the Fermi level it is lowest (0.27) at −1.25 eV."]}, "run_times": {"this_property": ["Our DFT code, r²SCAN single point with density of states, 2 runs (16 atoms, 5×5×5 k-mesh, 9×9×9 k-mesh for the density of states): 40 to 52 s each on 16 vCPUs (AMD EPYC).", "Of these, the runs added for the analysis of the shells (methods run: r²SCAN) used 11 vCPU-minutes.", "Of these, the runs added for the analysis of the Fermi level (methods run: r²SCAN) used 14 vCPU-minutes.", "A calculation may also rest on runs that weren't added for it."]}}